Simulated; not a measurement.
{"material": "F-43m HoNiSb(110) on F-43m CdSe(110)", "family": "junctions of semiconductors and insulators", "design": {"substrate": "CdSe F-43m", "film": "HoNiSb", "fit": 1}, "method": "One abrupt interface between two stoichiometric slabs in vacuum, at 0 K, with the film strained to the substrate. Indices are on the axes of each space group's standard setting. Each crystal was relaxed beforehand in r²SCAN+rVV10 in VASP. The learned potential PET-MAD ranked its faces and endings, and with D3 chose the arrangement, and but for magnetic metals and some other magnets set the film's thinning and inner displacements and each slab's far face, which DFT holds as they are. r²SCAN+rVV10 in our DFT code (PAW, 480 eV, dipole correction) relaxed up to 6 Å on each side of the interface, and the same atoms of each slab alone, for up to three pairs of endings. The values are those of the pair with the highest work of separation less the cost of its two cuts, which is the potential's less what the bare slabs gain in DFT. Band edges are those of the unstrained bulk crystals in HSE06, plus any spin–orbit shift from r²SCAN in VASP, lined up by the atoms' potentials in each slab's middle, and followed to the interface along any field there.", "check_against_measurements": {"summary": "The valence offsets were compared with published measurements on 103 pairs, whatever face was measured, and the conduction offsets on 40, many of them derived from measured gaps. They were 0.91 and 0.93 eV off (root mean square). Half of the valence offsets were within 0.38 eV, but 19 missed by over 1 eV, and the worst by 3.9 eV. Sorted afterwards, those with a face that is said to be made neutral by a partly filled plane, or with a warning of a field, did no better than predicting no change, and those with a gap of over 6 eV were about 1.2 eV off. The work and the dipole are unchecked. About a fifth of the library was added after this comparison: most of its magnets, ordered alloys and semimetals, every crystal of over 24 atoms, and those with Pr, Nd or a noble gas.", "properties": {"valence offset": {"bar": "missed, with a mean error in a change of 0.92 eV, against a bar of 0.35 and 1.76 for predicting no change", "least_change_taken_as_resolved": "0.95 eV"}, "conduction offset": {"bar": "missed, with a mean error in a change of 0.70 eV, against a bar of 0.35 and 1.42 for predicting no change", "least_change_taken_as_resolved": "0.95 eV"}}}, "known_limit": "Where our DFT code holds a lanthanide's 4f shell in the core, it uses pslibrary's PAW files with an added f projector. That projector was set by agreement with VASP, so a repeat in VASP isn't wholly independent. Our DFT code often warns that a k-mesh, which is shifted off Γ, lacks the crystal's symmetry. For 107 bulk crystals with that warning, the HSE06 gaps were within 0.1 eV of VASP's. Its effect on the slabs is untested.", "warnings": ["The 4f electrons of Ho are held in the core, as for a trivalent atom, by pslibrary's PAW files with an added f projector that was set by agreement with VASP.", "Nothing tests how far the two crystals would react in time, or whether this interface could be grown. Other faces, endings or oxygen contents can give very different values."], "caution": "Some of these results are doubtful; see the notes after them.", "substrate": {"formula": "CdSe", "space_group": "F-43m", "lattice_lengths_A": [6.111, 6.111, 6.111], "face": "(110)", "cells_in_the_ending": 1, "outer_planes_before_relaxing": "CdSe, CdSe at 2.2 Å", "on_the_relaxed_bare_face": "each element's outermost atom lies at a depth of 0.0 Å for Se and 0.7 Å for Cd", "hse06_gap_eV": 1.39, "r2scan_rvv10_gap_without_spin_orbit_coupling_eV": 1.01, "spin_orbit_coupling_included": true, "bare_ionisation_energy_eV": 6.18, "bare_electron_affinity_eV": 4.79}, "film": {"formula": "HoNiSb", "space_group": "F-43m", "lattice_lengths_A": [6.273, 6.273, 6.273], "face": "(110)", "cells_in_the_ending": 1, "outer_planes_before_relaxing": "HoNiSb, HoNiSb at 2.2 Å", "on_the_relaxed_bare_face": "each element's outermost atom lies at a depth of 0.0 Å for Sb, 0.1 Å for Ho and 0.3 Å for Ni", "note": "The lattice lengths are the unstrained crystal's, and the bare levels the strained film's.", "hse06_gap_eV": 0.41, "r2scan_rvv10_gap_without_spin_orbit_coupling_eV": 0.39, "spin_orbit_coupling_included": true, "bare_ionisation_energy_eV": 3.85, "bare_electron_affinity_eV": 3.44}, "fit": "1 cell of HoNiSb(110) on 1 of CdSe(110), with [1-10] along [1-10], in 26.4 Å² and 52 atoms; the film is strained by −2.6% and −2.6% in the plane and +1.9% along its normal", "values": {"valence_offset_eV": 1.52, "conduction_offset_eV": 0.54, "work_of_separation_J_per_m2": 1.78, "shortest_distance_across_A": 2.47, "interface_dipole_eV": -0.82, "alignment": "a broken gap (type III), with the lower conduction edge in CdSe and the higher valence edge in HoNiSb"}, "standard_errors": {"valence_offset_eV": 0.2, "conduction_offset_eV": 0.2, "interface_dipole_eV": 0.2}, "definitions": {"valence_offset_eV": "The film's valence edge less the substrate's.", "conduction_offset_eV": "The film's conduction edge less the substrate's.", "work_of_separation_J_per_m2": "The energy to part the interface into two relaxed slabs, with the film still strained.", "shortest_distance_across_A": "The shortest distance between an atom of the substrate and one of the film.", "interface_dipole_eV": "How far joining raises the film's levels against the substrate's, from where a common vacuum level puts them.", "standard_errors": "Rough allowances for tied endings, a field in a slab, charge in r²SCAN's bands or a semimetal's gap on the k-mesh. They aren't statistical, and leave out the method's own error."}, "search": ["the learned potential PET-MAD, with D3's dispersion, relaxed 32 placings, and has a work of separation of 1.79 J/m² for this one", "CdSe ends, before relaxing and in one cell of its face, in CdSe, CdSe at 2.2 Å", "HoNiSb ends, before relaxing and in one cell of its face, in HoNiSb, HoNiSb at 2.2 Å", "the potential has no spin, and was given Y in place of Ho"], "other_endings": [], "bonding": "shortest distance across 2.47 Å (Ni–Se, the film's atom first); contacts within 1.17 times their covalent radii and 0.7 Å of both atoms' shortest: Ni–Se 3.8 per nm² at 2.47 Å, Ni–Cd 3.8 per nm² at 2.70 Å, Ho–Se 7.6 per nm² at 2.82–2.89 Å, Sb–Cd 7.6 per nm² at 2.88–2.95 Å", "structure": {"cell_A": [[4.321, 0.0, 0.0], [0.0, 6.111, 0.0], [0.0, 0.0, 57.6]], "symbols": "Cd Se Cd Se Cd Se Cd Se Cd Se Cd Se Cd Se Cd Se Cd Se Cd Se Cd Se Ho Ni Sb Ho Ni Sb Ho Ni Sb Ho Ni Sb Ho Ni Sb Ho Ni Sb Ho Ni Sb Ho Ni Sb Ho Ni Sb Ho Ni Sb", "substrate_atoms": 22, "positions_from_the_learned_potential_A": [[0.0, 0.48, 7.38], [2.17, 1.69, 6.64], [2.17, 3.07, 8.87], [0.0, 4.6, 9.04], [0.01, 0.04, 11.19], [2.16, 1.57, 11.11], [2.16, 3.06, 13.3], [0.0, 4.58, 13.3], [0.0, 0.0, 15.46], [2.16, 1.53, 15.46], [2.16, 3.06, 17.62], [0.0, 4.58, 17.62], [0.0, 0.0, 19.78], [2.16, 1.53, 19.78], [2.16, 3.06, 21.94], [0.0, 4.58, 21.94], [4.28, 6.11, 24.07], [2.13, 1.51, 24.11], [2.24, 3.09, 26.15], [0.07, 4.65, 26.29], [3.28, 5.31, 28.61], [3.14, 1.88, 28.46], [3.2, 4.73, 50.91], [1.04, 0.28, 50.69], [3.2, 1.69, 50.96], [1.04, 1.72, 48.58], [3.2, 3.3, 48.59], [1.04, 4.78, 48.61], [3.2, 4.77, 46.32], [1.04, 0.21, 46.32], [3.2, 1.74, 46.32], [1.04, 1.72, 44.06], [3.2, 3.27, 44.06], [1.04, 4.79, 44.06], [3.2, 4.77, 41.8], [1.04, 0.21, 41.8], [3.2, 1.74, 41.8], [1.04, 1.72, 39.54], [3.2, 3.27, 39.54], [1.04, 4.79, 39.54], [3.2, 4.77, 37.28], [1.04, 0.21, 37.28], [3.2, 1.74, 37.28], [1.04, 1.72, 35.0], [3.2, 3.27, 35.02], [1.04, 4.8, 35.03], [3.2, 4.78, 32.79], [1.04, 0.25, 32.7], [3.2, 1.74, 32.69], [1.02, 1.66, 30.32], [3.2, 3.34, 30.43], [1.05, 4.74, 30.57]], "relaxed_positions_A": [[0.0, 0.48, 7.38], [2.17, 1.69, 6.64], [2.17, 3.07, 8.87], [0.0, 4.6, 9.04], [0.01, 0.04, 11.19], [2.16, 1.57, 11.11], [2.16, 3.06, 13.3], [0.0, 4.58, 13.3], [0.0, 0.0, 15.46], [2.16, 1.53, 15.46], [2.16, 3.06, 17.62], [0.0, 4.58, 17.62], [0.0, 0.0, 19.78], [2.16, 1.53, 19.78], [2.16, 3.06, 21.94], [0.0, 4.58, 21.94], [4.28, 6.1, 24.12], [2.13, 1.51, 24.09], [2.26, 3.07, 26.19], [0.1, 4.65, 26.3], [3.26, 5.29, 28.67], [3.14, 1.86, 28.45], [3.2, 4.74, 50.84], [1.04, 0.29, 50.62], [3.2, 1.7, 50.89], [1.04, 1.73, 48.52], [3.2, 3.31, 48.52], [1.04, 4.79, 48.54], [3.2, 4.78, 46.25], [1.04, 0.22, 46.25], [3.2, 1.75, 46.25], [1.04, 1.73, 43.99], [3.2, 3.28, 43.99], [1.04, 4.8, 43.99], [3.2, 4.78, 41.73], [1.04, 0.22, 41.73], [3.2, 1.75, 41.73], [1.04, 1.73, 39.47], [3.2, 3.28, 39.47], [1.04, 4.8, 39.47], [3.2, 4.78, 37.21], [1.04, 0.22, 37.21], [3.2, 1.75, 37.21], [1.04, 1.73, 34.94], [3.2, 3.28, 34.96], [1.04, 4.81, 34.97], [3.2, 4.79, 32.75], [1.04, 0.25, 32.69], [3.19, 1.75, 32.66], [1.02, 1.63, 30.3], [3.19, 3.28, 30.48], [1.05, 4.73, 30.54]], "largest_force_eV_per_A": 0.01}, "notes_on_the_results": {"warnings": ["In r²SCAN's narrower gaps the two crystals' bands overlap, so charge that passes between them may make the offsets too small.", "The joined cell has rearranged, moving an atom of Cd in CdSe by 1.4 Å, and another search could end elsewhere."]}, "run_times": ["structure search with the learned potential PET-MAD and D3 (52 atoms): 150 s on 16 vCPUs (AMD EPYC).", "r²SCAN+rVV10 potentials and edges of a bulk crystal in our DFT code, 2 runs (2 to 3 atoms): 6 s each on 16 vCPUs (AMD EPYC, Intel Xeon).", "HSE06 band edges of a bulk crystal in our DFT code (2 atoms): 11 s on 16 vCPUs (Intel Xeon).", "HSE06 band edges of a bulk crystal in our DFT code (3 atoms): 23 s on 16 vCPUs (AMD EPYC).", "r²SCAN+rVV10 relaxation of a slab in our DFT code, 3 runs (22 to 52 atoms): 31 to 206 s each on 16 vCPUs (AMD EPYC).", "r²SCAN+rVV10 single point of a slab in our DFT code, 3 runs (22 to 52 atoms): 18 to 456 s each on 16 vCPUs (AMD EPYC, Intel Xeon)."]}